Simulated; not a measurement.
{"formula": "Na2Tc3O7", "space_group": "P-1", "property": "orbital make-up of the electronic states", "method": {"name": "r²SCAN, with Löwdin's projections of the states", "program": "our DFT code", "known_error": "In our tests on 61 crystals, our DFT code and VASP agreed within 0.05 eV on a centre and 1 point on a share nine times in ten, but another choice of orbitals often changes a share by 10 to 60% of itself, and typically moves a centre by 0.1 eV, or by 0.3 for an early metal's d and 0.7 for a metal's p."}, "notes": ["Our DFT code projects the states on free atoms' orbitals, made orthogonal by Löwdin's method, and our own script averages over energy, so counts and shares are approximate.", "A shell's centre is the mean energy of the middle 80% of its filled states, over all its element's atoms, and its marks are the means around their 10% and 90% points. Its count includes its share of the bonds, so a formally empty shell has one too.", "What a shell has below the lowest energy that is counted, as in the 2s bands of N, O and F, is left out, so its count can be short.", "Energies are from the valence-band top, and states are counted down to −12 eV. A shell may have gaps between its marks, so its centre is a mean and needn't be a level. Weight in a distant band can pull a mark far out, and the centre too.", "The shares of the highest filled and the lowest empty state are means over any states that are degenerate with them. Those within 0.3 eV can differ, since a flatter band nearby can outweigh that state.", "The rest of the states lies in shells that aren't named, such as most elements' outer s, or in no orbital, as between the atoms. Most metals' empty p shells aren't projected on, so their neighbours' counts and shares take in part of that weight.", "The remaining notes are on the crystal's structure and ground state.", "r²SCAN can choose the wrong magnetic order, or give one to a crystal that really has none."], "caution": "The crystal's structure or ground state is in some doubt; see the notes after the results.", "structure": {"cell": {"a": 6.745, "b": 7.342, "c": 7.663, "alpha": 104.87, "beta": 108.98, "gamma": 113.38}, "sites": [["Na", "2i", 0.1681, 0.177, 0.4161], ["Na", "2i", 0.2772, 0.3184, 0.0231], ["Tc", "2i", 0.1118, 0.6082, 0.4057], ["Tc", "2i", 0.268, 0.7603, 0.8689], ["Tc", "2i", 0.4135, 0.9102, 0.26], ["O", "2i", 0.0785, 0.3537, 0.2077], ["O", "2i", 0.0879, 0.7702, 0.2423], ["O", "2i", 0.2199, 0.886, 0.6555], ["O", "2i", 0.2338, 0.5127, 0.641], ["O", "2i", 0.3615, 0.0547, 0.0726], ["O", "2i", 0.3918, 0.6604, 0.0681], ["O", "2i", 0.4762, 0.8084, 0.4849]], "relaxed_in": "r²SCAN", "starting_structure": "a guess, made by putting other elements into another crystal's structure, and relaxing or resizing it with learned potentials"}, "values": {"filled_shells": {"Tc 4d": {"electrons_per_atom": 4.9, "centre_eV": -3.92, "lower_mark_eV": -7.0, "upper_mark_eV": -0.5}, "O 2p": {"electrons_per_atom": 4.9, "centre_eV": -4.43, "lower_mark_eV": -6.7, "upper_mark_eV": -2.0}}, "shares_within_0.3_eV_of_the_valence_band_top_percent": {"Tc 4d": 58, "O 2p": 39, "the rest": 2}, "shares_within_0.3_eV_of_the_conduction_band_bottom_percent": {"Tc 4d": 77, "O 2p": 20, "the rest": 3}, "shares_of_the_highest_filled_state_percent": {"Tc 4d": 58, "O 2p": 39, "the rest": 2}, "shares_of_the_lowest_empty_state_percent": {"Tc 4d": 79, "O 2p": 18, "the rest": 3}}, "ground_state": {"method": "r²SCAN", "program": "our DFT code", "energy_above_hull_meV_per_atom": 17, "magnetic_order": "antiferromagnetic"}, "notes_on_the_results": {"notes": ["The remaining notes are on the crystal's structure and ground state.", "Without a U, the gap in r²SCAN of a compound with moments on an open d shell can be several times too narrow."]}, "run_times": {"this_property": ["Our DFT code, r²SCAN single point with density of states (24 atoms, 100 k-points, 900-point k-mesh for the density of states, spin-polarised): 24 min on 16 vCPUs (Intel Xeon)."]}}